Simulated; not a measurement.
{"material": "R-3 CaPdF₆(01-12) on Pmc2₁ AlGaN₂(100) [wurtzite (11-20)]", "family": "junctions of semiconductors and insulators", "design": {"substrate": "AlGaN2", "film": "CaPdF6", "fit": 1}, "method": "One abrupt interface between two stoichiometric slabs in vacuum, at 0 K, with the film strained to the substrate. Indices are on the axes of each space group's standard setting. Each crystal was relaxed beforehand in r²SCAN+rVV10 in VASP. The learned potential PET-MAD ranked its faces and endings, and with D3 chose the arrangement, and but for magnetic metals and some other magnets set the film's thinning and inner displacements and each slab's far face, which DFT holds as they are. r²SCAN+rVV10 in our DFT code (PAW, 480 eV, dipole correction) relaxed up to 6 Å on each side of the interface, and the same atoms of each slab alone, for up to three pairs of endings. The values are those of the pair with the highest work of separation less the cost of its two cuts, which is the potential's less what the bare slabs gain in DFT. Band edges are those of the unstrained bulk crystals in HSE06, plus any spin–orbit shift from r²SCAN in VASP, lined up by the atoms' potentials in each slab's middle, and followed to the interface along any field there.", "check_against_measurements": {"summary": "The valence offsets were compared with published measurements on 103 pairs, whatever face was measured, and the conduction offsets on 40, many of them derived from measured gaps. They were 0.91 and 0.93 eV off (root mean square). Half of the valence offsets were within 0.38 eV, but 19 missed by over 1 eV, and the worst by 3.9 eV. Sorted afterwards, those with a face that is said to be made neutral by a partly filled plane, or with a warning of a field, did no better than predicting no change, and those with a gap of over 6 eV were about 1.2 eV off. The work and the dipole are unchecked. About a fifth of the library was added after this comparison: most of its magnets, ordered alloys and semimetals, every crystal of over 24 atoms, and those with Pr, Nd or a noble gas.", "properties": {"valence offset": {"bar": "missed, with a mean error in a change of 0.92 eV, against a bar of 0.35 and 1.76 for predicting no change", "least_change_taken_as_resolved": "0.95 eV"}, "conduction offset": {"bar": "missed, with a mean error in a change of 0.70 eV, against a bar of 0.35 and 1.42 for predicting no change", "least_change_taken_as_resolved": "0.95 eV"}}}, "known_limit": "Our DFT code often warns that a k-mesh, which is shifted off Γ, lacks the crystal's symmetry. For 107 bulk crystals with that warning, the HSE06 gaps were within 0.1 eV of VASP's. Its effect on the slabs is untested.", "warnings": ["Under this face, AlGaN₂'s ordered cell has planes with unlike shares of Ga and Al, where a random alloy's are alike. So its bare levels and the values belong to this ordering and ending, and needn't be the alloy's.", "AlGaN₂ is a small ordered cell, which stands for a crystal whose mixed atoms are usually disordered. Its gap and band edges may differ from a random one's by a few tenths of an eV.", "Nothing tests how far the two crystals would react in time, or whether this interface could be grown. Other faces, endings or oxygen contents can give very different values."], "caution": "Some of these results are doubtful; see the notes after them.", "substrate": {"formula": "AlGaN2", "space_group": "Pmc2_1", "lattice_lengths_A": [3.141, 5.435, 5.088], "face": "(100)", "cells_in_the_ending": 1, "outer_planes_before_relaxing": "Al₂N₂, Ga₂N₂ at 1.6 Å", "on_the_relaxed_bare_face": "each element's outermost atom lies at a depth of 0.0 Å for N, 0.2 Å for Al and 1.5 Å for Ga", "hse06_gap_eV": 4.39, "r2scan_rvv10_gap_without_spin_orbit_coupling_eV": 3.55, "spin_orbit_coupling_included": true, "bare_ionisation_energy_eV": 6.69, "bare_electron_affinity_eV": 2.3}, "film": {"formula": "CaPdF6", "space_group": "R-3", "lattice_lengths_A": [5.058, 5.058, 14.7], "face": "(01-12)", "cells_in_the_ending": 1, "outer_planes_before_relaxing": "F, F₂ at 1.0 Å, CaPd at 1.7 Å, F₂ at 2.3 Å", "on_the_relaxed_bare_face": "each element's outermost atom lies at a depth of 0.0 Å for F, 1.6 Å for Pd and 1.7 Å for Ca", "note": "The lattice lengths are the unstrained crystal's, and the bare levels the strained film's.", "hse06_gap_eV": 4.43, "r2scan_rvv10_gap_without_spin_orbit_coupling_eV": 2.65, "spin_orbit_coupling_included": true, "bare_ionisation_energy_eV": 10.47, "bare_electron_affinity_eV": 6.03}, "fit": "1 cell of CaPdF₆(01-12) on 1 of AlGaN₂(100), with [2-1-10] along [001], in 27.7 Å² and 88 atoms; the film is strained by +0.6% and −4.7% in the plane and +0.8% along its normal", "values": {"valence_offset_eV": -2.53, "conduction_offset_eV": -2.48, "work_of_separation_J_per_m2": 2.36, "shortest_distance_across_A": 1.75, "interface_dipole_eV": 1.25, "alignment": "staggered (type II), with the lower conduction edge in CaPdF₆ and the higher valence edge in AlGaN₂"}, "standard_errors": {}, "definitions": {"valence_offset_eV": "The film's valence edge less the substrate's.", "conduction_offset_eV": "The film's conduction edge less the substrate's.", "work_of_separation_J_per_m2": "The energy to part the interface into two relaxed slabs, with the film still strained.", "shortest_distance_across_A": "The shortest distance between an atom of the substrate and one of the film.", "interface_dipole_eV": "How far joining raises the film's levels against the substrate's, from where a common vacuum level puts them."}, "search": ["the learned potential PET-MAD, with D3's dispersion, relaxed 32 placings of 2 pairs of endings, and has a work of separation of 2.61 J/m² for this one", "AlGaN₂ ends, before relaxing and in one cell of its face, in Al₂N₂, Ga₂N₂ at 1.6 Å", "CaPdF₆ ends, before relaxing and in one cell of its face, in F, F₂ at 1.0 Å, CaPd at 1.7 Å, F₂ at 2.3 Å", "AlGaN₂'s indices are on its ordered cell's axes, and its (100) is the (11-20) face of its parent wurtzite"], "other_endings": ["in the same DFT with AlGaN₂ ending in Ga₂N₂, Al₂N₂ at 1.6 Å, which ranks 1.39 J/m² behind: valence offset −2.21 eV, conduction offset −2.16 eV, dipole +1.28 eV and work of separation 0.98 J/m², with a bare ionisation energy of 6.97 eV for AlGaN₂ and F–Ga nearest across (its joined cell's furthest atom, of F, moved 0.95 Å; less sure, for next to no gap in the joined cell)"], "bonding": "shortest distance across 1.75 Å (F–Al, the film's atom first); contacts within 1.17 times their covalent radii and 0.7 Å of both atoms' shortest: F–Al 14.5 per nm² at 1.75–2.05 Å", "structure": {"cell_A": [[5.088, 0.0, 0.0], [0.0, 5.435, 0.0], [0.0, 0.0, 50.4]], "symbols": "Ga Ga N N Al Al N N Ga Ga N N Al Al N N Ga Ga N N Al Al N N Ga Ga N N Al Al N N Ga Ga N N Al Al N N Ga Ga N N Al Al N N F F F Ca Pd F F F F F F Ca Pd F F F F F F Ca Pd F F F F F F Ca Pd F F F F F F Ca Pd F F F", "substrate_atoms": 48, "positions_from_the_learned_potential_A": [[4.97, 4.7, 7.26], [2.42, 0.74, 7.26], [3.16, 4.48, 7.08], [0.62, 0.95, 7.08], [2.54, 3.6, 8.59], [0.0, 1.84, 8.59], [0.66, 3.59, 8.62], [3.2, 1.85, 8.61], [5.08, 4.53, 10.22], [2.54, 0.91, 10.22], [3.12, 4.48, 10.19], [0.58, 0.95, 10.19], [2.54, 3.62, 11.77], [5.09, 1.82, 11.77], [0.65, 3.58, 11.77], [3.19, 1.85, 11.76], [5.09, 4.52, 13.33], [2.54, 0.92, 13.33], [3.12, 4.49, 13.33], [0.58, 0.94, 13.33], [2.54, 3.62, 14.9], [5.09, 1.82, 14.9], [0.66, 3.58, 14.9], [3.2, 1.85, 14.9], [5.09, 4.52, 16.48], [2.54, 0.92, 16.48], [3.12, 4.49, 16.48], [0.58, 0.94, 16.48], [2.54, 3.62, 18.05], [5.09, 1.82, 18.05], [0.66, 3.58, 18.05], [3.2, 1.85, 18.05], [0.0, 4.53, 19.62], [2.55, 0.91, 19.63], [3.14, 4.5, 19.6], [0.59, 0.94, 19.6], [2.56, 3.62, 21.2], [0.02, 1.81, 21.2], [0.67, 3.58, 21.14], [3.21, 1.85, 21.17], [0.03, 4.52, 22.76], [2.57, 0.91, 22.79], [3.18, 4.51, 22.72], [0.63, 0.92, 22.71], [2.67, 3.68, 24.41], [0.12, 1.75, 24.41], [0.86, 3.42, 24.04], [3.36, 1.94, 24.19], [3.34, 3.7, 43.32], [0.87, 3.26, 42.42], [1.77, 0.36, 42.42], [5.01, 1.43, 41.62], [2.43, 4.12, 41.73], [3.06, 2.45, 41.03], [3.99, 4.99, 41.06], [1.52, 4.53, 40.05], [0.57, 1.74, 39.53], [3.19, 1.22, 38.56], [4.11, 3.74, 38.52], [2.2, 4.78, 37.88], [4.75, 2.06, 37.88], [0.32, 0.39, 37.23], [1.23, 2.9, 37.19], [3.9, 2.37, 36.19], [3.06, 5.05, 35.77], [0.64, 4.52, 34.77], [1.55, 1.59, 34.72], [4.75, 2.64, 34.08], [2.21, 5.36, 34.08], [2.87, 3.69, 33.44], [3.78, 0.76, 33.4], [1.36, 0.23, 32.4], [0.51, 2.91, 31.98], [3.18, 2.38, 30.98], [4.09, 4.89, 30.93], [2.21, 0.46, 30.31], [4.74, 3.2, 30.31], [0.29, 1.49, 29.83], [1.18, 4.05, 29.41], [3.88, 3.32, 28.59], [3.9, 0.31, 28.03], [1.52, 0.9, 27.83], [2.13, 3.3, 26.26], [0.31, 4.52, 26.99], [3.07, 1.69, 26.98], [3.76, 4.74, 25.31], [4.8, 2.39, 26.27], [1.0, 0.52, 25.3]], "relaxed_positions_A": [[4.97, 4.7, 7.26], [2.42, 0.74, 7.26], [3.16, 4.48, 7.08], [0.62, 0.95, 7.08], [2.54, 3.6, 8.59], [0.0, 1.84, 8.59], [0.66, 3.59, 8.62], [3.2, 1.85, 8.61], [5.08, 4.53, 10.22], [2.54, 0.91, 10.22], [3.12, 4.48, 10.19], [0.58, 0.95, 10.19], [2.54, 3.62, 11.77], [5.09, 1.82, 11.77], [0.65, 3.58, 11.77], [3.19, 1.85, 11.76], [5.09, 4.52, 13.33], [2.54, 0.92, 13.33], [3.12, 4.49, 13.33], [0.58, 0.94, 13.33], [2.54, 3.62, 14.9], [5.09, 1.82, 14.9], [0.66, 3.58, 14.9], [3.2, 1.85, 14.9], [5.09, 4.52, 16.48], [2.54, 0.92, 16.48], [3.12, 4.49, 16.48], [0.58, 0.94, 16.48], [2.54, 3.62, 18.05], [5.09, 1.82, 18.05], [0.66, 3.58, 18.05], [3.2, 1.85, 18.05], [-0.01, 4.53, 19.61], [2.54, 0.91, 19.62], [3.13, 4.49, 19.61], [0.58, 0.94, 19.61], [2.55, 3.62, 21.2], [0.01, 1.82, 21.19], [0.66, 3.59, 21.15], [3.2, 1.85, 21.17], [0.01, 4.52, 22.76], [2.56, 0.91, 22.79], [3.16, 4.5, 22.74], [0.61, 0.93, 22.73], [2.64, 3.67, 24.43], [0.09, 1.76, 24.42], [0.82, 3.44, 24.08], [3.33, 1.95, 24.17], [3.48, 3.68, 43.39], [1.0, 3.23, 42.49], [1.91, 0.33, 42.5], [5.15, 1.41, 41.69], [2.56, 4.09, 41.81], [3.2, 2.43, 41.11], [4.12, 4.96, 41.14], [1.66, 4.5, 40.13], [0.71, 1.72, 39.61], [3.32, 1.19, 38.64], [4.25, 3.72, 38.59], [2.34, 4.75, 37.95], [4.89, 2.03, 37.95], [0.46, 0.37, 37.31], [1.37, 2.87, 37.26], [4.03, 2.34, 36.26], [3.19, 5.02, 35.85], [0.77, 4.5, 34.85], [1.68, 1.57, 34.8], [4.88, 2.62, 34.16], [2.34, 5.33, 34.16], [3.0, 3.66, 33.52], [3.91, 0.73, 33.47], [1.49, 0.21, 32.47], [0.65, 2.88, 32.05], [3.31, 2.36, 31.05], [4.23, 4.87, 31.01], [2.39, 0.45, 30.25], [4.88, 3.18, 30.39], [0.43, 1.47, 29.93], [1.31, 4.01, 29.53], [4.02, 3.32, 28.69], [3.92, 0.33, 28.18], [1.51, 0.78, 27.89], [2.06, 3.22, 26.3], [0.25, 4.51, 26.99], [3.04, 1.65, 27.06], [3.65, 4.74, 25.39], [4.73, 2.39, 26.32], [0.93, 0.54, 25.35]], "largest_force_eV_per_A": 0.053}, "notes_on_the_results": {"warnings": ["The joined cell has next to no gap in r²SCAN, so the offsets depend on how the states there are filled.", "The crystals have begun to react or mix, and the values include that. These atoms have lost at least half of their shortest bonds to their own crystal, and are bonded to the other: 2 F of CaPdF₆ (from Pd to Al)."]}, "run_times": ["structure search with the learned potential PET-MAD and D3 (88 atoms): 359 s on 16 vCPUs (AMD EPYC).", "r²SCAN+rVV10 potentials and edges of a bulk crystal in our DFT code, 2 runs (8 atoms): 5 to 11 s each on 16 vCPUs (AMD EPYC, Intel Xeon).", "HSE06 band edges of a bulk crystal in our DFT code, 2 runs (8 atoms): 7 to 24 s each on 16 vCPUs (AMD EPYC).", "r²SCAN+rVV10 relaxation of a slab in our DFT code, 5 runs (40 to 88 atoms): 61 to 932 s each on 16 vCPUs (Intel Xeon).", "r²SCAN+rVV10 single point of a slab in our DFT code, 5 runs (40 to 88 atoms): 14 to 129 s each on 16 vCPUs (AMD EPYC, Intel Xeon)."]}